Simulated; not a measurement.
{"formula": "Y6CO3N2", "space_group": "C2/m", "property": "plasma frequency and Fermi velocity", "method": {"name": "r²SCAN", "program": "The DFT code and BoltzTraP2 26.3.1", "known_error": "In our tests on 28 metals, its plasma frequencies missed the measured ones by 13% in the median and were mostly too high, most of all in the magnets Fe and FeSn, at 1.7 and 2.6 times the measured."}, "notes": ["BoltzTraP2 interpolated the bands from 950 irreducible k-points. The sums over the Fermi surface are at 300 K, without spin–orbit coupling. The plasma frequency is Drude's, unscreened. All electrons are taken to have one mean free path λ, which isn't calculated. Correlations that make electrons heavier are left out."], "values": {"plasma_frequency_eV": 4.88, "rms_fermi_velocity_1e5_m_per_s": 8.24, "resistivity_times_mean_free_path_1e-16_ohm_m2": 17.3, "lowest_plasma_frequency_eV": 4.6, "highest_plasma_frequency_eV": 5.05, "resistivity_times_mean_free_path_along_best_axis_1e-16_ohm_m2": 16.5, "resistivity_times_mean_free_path_along_worst_axis_1e-16_ohm_m2": 18.6}, "structure": {"cell": {"a": 5.981, "b": 10.362, "c": 5.97, "beta": 109.49}, "sites": [["Y", "4i", 0.2531, 0, 0.7578], ["Y", "8j", 0.2473, 0.1669, 0.2414], ["C", "2a", 0, 0, 0], ["O", "2d", 0, 0.5, 0.5], ["O", "4h", 0, 0.166, 0.5], ["N", "4g", 0, 0.3333, 0]], "relaxed_in": "r²SCAN", "starting_structure": "a guess, made by putting other elements into another crystal's structure, and relaxing or resizing it with learned potentials"}, "ground_state": {"method": "r²SCAN", "program": "dft", "energy_above_hull_meV_per_atom": 3, "magnetic_order": "none"}, "notes_on_the_results": {"notes": ["The plasma frequency is 5.05 eV along b, 4.99 at 12° from a and 4.60 at 12° from the normal to the ab plane, with a root mean square of 4.88. On their own k-mesh, these sums have 0.20 states per eV and atom at the Fermi level.", "The resistivity times λ is 16.5 × 10⁻¹⁶ Ω m² along b, 16.8 at 10° from a and 18.6 at 10° from the normal to the ab plane, with a harmonic mean of 17.3."]}, "run_times": {"this_property": ["r²SCAN single point with band energies, 5 runs (12 atoms, 294 k-points): from 9 s (bands at 150 k-points) to 26 s (bands at 950 k-points) on 16 vCPUs (AMD EPYC), summing to 83 s.", "BoltzTraP2, band interpolation and Boltzmann transport, 3 runs (12 atoms): from 9 s (5 bands, 150 irreducible k-points) to 10 s (5 bands, 950 irreducible k-points) on 4 vCPUs (AMD EPYC), summing to 28 s.", "Together these used 24 vCPU-minutes."]}}